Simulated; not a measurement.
{"material": "Ibam SiS₂(010) on I4/mcm Ba₃TiS₅(001)", "family": "junctions of semiconductors and insulators", "design": {"substrate": "Ba3TiS5", "film": "SiS2", "fit": 1}, "method": "One abrupt interface between two stoichiometric slabs in vacuum, at 0 K, with the film strained to the substrate. Indices are on the axes of each space group's standard setting. Each crystal was relaxed beforehand in r²SCAN+rVV10 in VASP. The learned potential PET-MAD ranked its faces and endings, and with D3 chose the arrangement, and but for magnetic metals and some other magnets set the film's thinning and inner displacements and each slab's far face, which DFT holds as they are. r²SCAN+rVV10 in our DFT code (PAW, 480 eV, dipole correction) relaxed up to 6 Å on each side of the interface, and the same atoms of each slab alone, for up to three pairs of endings. The values are those of the pair with the highest work of separation less the cost of its two cuts, which is the potential's less what the bare slabs gain in DFT. Band edges are those of the unstrained bulk crystals in HSE06, plus any spin–orbit shift from r²SCAN in VASP, lined up by the atoms' potentials in each slab's middle, and followed to the interface along any field there.", "check_against_measurements": {"summary": "The valence offsets were compared with published measurements on 103 pairs, whatever face was measured, and the conduction offsets on 40, many of them derived from measured gaps. They were 0.91 and 0.93 eV off (root mean square). Half of the valence offsets were within 0.38 eV, but 19 missed by over 1 eV, and the worst by 3.9 eV. Sorted afterwards, those with a face that is said to be made neutral by a partly filled plane, or with a warning of a field, did no better than predicting no change, and those with a gap of over 6 eV were about 1.2 eV off. The work and the dipole are unchecked. About a fifth of the library was added after this comparison: most of its magnets, ordered alloys and semimetals, every crystal of over 24 atoms, and those with Pr, Nd or a noble gas.", "properties": {"valence offset": {"bar": "missed, with a mean error in a change of 0.92 eV, against a bar of 0.35 and 1.76 for predicting no change", "least_change_taken_as_resolved": "0.95 eV"}, "conduction offset": {"bar": "missed, with a mean error in a change of 0.70 eV, against a bar of 0.35 and 1.42 for predicting no change", "least_change_taken_as_resolved": "0.95 eV"}}}, "known_limit": "Our DFT code often warns that a k-mesh, which is shifted off Γ, lacks the crystal's symmetry. For 107 bulk crystals with that warning, the HSE06 gaps were within 0.1 eV of VASP's. Its effect on the slabs is untested.", "warnings": ["Nothing tests how far the two crystals would react in time, or whether this interface could be grown. Other faces, endings or oxygen contents can give very different values."], "caution": "Some of these results are doubtful; see the notes after them.", "substrate": {"formula": "Ba3TiS5", "space_group": "I4/mcm", "lattice_lengths_A": [8.427, 8.427, 13.868], "face": "(001)", "cells_in_the_ending": 1, "outer_planes_before_relaxing": "Ba₂S, S₄ at 2.1 Å (the cut goes through a plane of Ba₄S₂, and leaves it partly filled, with Ba₂S)", "on_the_relaxed_bare_face": "each element's outermost atom lies at a depth of 0.0 Å for S, 0.3 Å for Ba and 3.6 Å for Ti", "hse06_gap_eV": 2.2, "r2scan_rvv10_gap_without_spin_orbit_coupling_eV": 1.65, "spin_orbit_coupling_included": true, "bare_ionisation_energy_eV": 3.75, "bare_electron_affinity_eV": 1.55}, "film": {"formula": "SiS2", "space_group": "Ibam", "lattice_lengths_A": [5.58, 9.494, 5.525], "face": "(010)", "cells_in_the_ending": 1, "outer_planes_before_relaxing": "S₂, Si₂ at 1.1 Å, S₂ at 2.3 Å", "on_the_relaxed_bare_face": "each element's outermost atom lies at a depth of 0.0 Å for S and 1.2 Å for Si", "note": "The lattice lengths are the unstrained crystal's, and the bare levels the strained film's.", "hse06_gap_eV": 3.88, "r2scan_rvv10_gap_without_spin_orbit_coupling_eV": 3.13, "spin_orbit_coupling_included": false, "bare_ionisation_energy_eV": 6.83, "bare_electron_affinity_eV": 2.96}, "fit": "5 cells of SiS₂(010) on 2 of Ba₃TiS₅(001), with [10-2] along [110], in 142.0 Å² and 228 atoms; the film is strained by −3.5% and −4.5% in the plane and +4.8% along its normal", "values": {"valence_offset_eV": -2.42, "conduction_offset_eV": -0.75, "work_of_separation_J_per_m2": 0.28, "shortest_distance_across_A": 3.17, "interface_dipole_eV": 0.66, "alignment": "staggered (type II), with the lower conduction edge in SiS₂ and the higher valence edge in Ba₃TiS₅"}, "standard_errors": {}, "definitions": {"valence_offset_eV": "The film's valence edge less the substrate's.", "conduction_offset_eV": "The film's conduction edge less the substrate's.", "work_of_separation_J_per_m2": "The energy to part the interface into two relaxed slabs, with the film still strained.", "shortest_distance_across_A": "The shortest distance between an atom of the substrate and one of the film.", "interface_dipole_eV": "How far joining raises the film's levels against the substrate's, from where a common vacuum level puts them."}, "search": ["the learned potential PET-MAD, with D3's dispersion, relaxed 32 placings, and has a work of separation of 0.38 J/m² for this one", "Ba₃TiS₅ ends, before relaxing and in one cell of its face, in Ba₂S, S₄ at 2.1 Å (the cut goes through a plane of Ba₄S₂, and leaves it partly filled, with Ba₂S)", "SiS₂ ends, before relaxing and in one cell of its face, in S₂, Si₂ at 1.1 Å, S₂ at 2.3 Å"], "other_endings": [], "bonding": "shortest distance across 3.17 Å (S–S, the film's atom first); contacts within 1.17 times their covalent radii and 0.7 Å of both atoms' shortest: S–Ba 4.9 per nm² at 3.28–3.68 Å", "structure": {"cell_A": [[8.427, 8.427, 0.0], [-8.427, 8.427, 0.0], [0.0, 0.0, 53.76]], "symbols": "Ba Ba S S S S S Ba Ba Ti Ti S S S S Ba Ba Ba Ba S S S S S S Ba Ba Ti Ti S S S S Ba Ba Ba Ba S S S S S S Ba Ba Ti Ti S S S S Ba Ba S Ba Ba S S S S S Ba Ba Ti Ti S S S S Ba Ba Ba Ba S S S S S S Ba Ba Ti Ti S S S S Ba Ba Ba Ba S S S S S S Ba Ba Ti Ti S S S S Ba Ba S S S Si Si S S S S Si Si S S S S Si Si S S S S Si Si S S S S Si Si S S S S Si Si S S S S Si Si S S S S Si Si S S S S Si Si S S S S Si Si S S S S Si Si S S S S Si Si S S S S Si Si S S S S Si Si S S S S Si Si S S S S Si Si S S S S Si Si S S S S Si Si S S S S Si Si S S S S Si Si S S", "substrate_atoms": 108, "positions_from_the_learned_potential_A": [[3.47, 6.87, 6.78], [1.35, 3.05, 6.89], [3.98, 4.1, 6.5], [1.26, 5.57, 8.68], [-5.77, 9.34, 8.64], [-1.12, 11.23, 8.83], [5.56, 7.11, 8.89], [-4.1, 12.62, 10.09], [8.39, 8.43, 10.38], [-4.27, 8.4, 10.08], [0.04, 4.24, 10.07], [2.99, 7.15, 11.52], [1.36, 3.02, 11.44], [-3.06, 9.74, 11.44], [-1.24, 13.84, 11.51], [-1.36, 11.28, 13.57], [1.36, 5.57, 13.57], [5.57, 7.07, 13.57], [-5.57, 9.79, 13.57], [0.0, 0.0, 13.57], [4.21, 4.21, 13.57], [-2.96, 9.68, 15.68], [-1.26, 13.9, 15.68], [2.96, 7.17, 15.68], [1.26, 2.96, 15.68], [0.0, 0.0, 17.04], [4.21, 4.21, 17.04], [0.0, 4.21, 17.04], [-4.21, 8.43, 17.04], [-1.26, 11.38, 18.4], [5.47, 7.17, 18.4], [1.26, 5.47, 18.4], [-5.47, 9.68, 18.4], [2.85, 7.07, 20.51], [-2.85, 9.79, 20.51], [1.36, 2.85, 20.51], [-1.36, 14.0, 20.51], [4.21, 4.21, 20.51], [0.0, 0.0, 20.51], [1.37, 5.38, 22.62], [-5.42, 9.71, 22.53], [-1.25, 11.44, 22.56], [5.38, 7.12, 22.59], [-4.07, 12.64, 24.07], [8.37, 8.46, 23.73], [-4.26, 8.43, 23.96], [0.03, 4.19, 24.0], [2.68, 7.5, 25.37], [1.15, 2.78, 25.38], [-2.89, 9.67, 25.19], [-1.09, 14.1, 25.24], [1.42, 5.37, 27.17], [-5.14, 9.84, 27.25], [4.08, 4.18, 27.24], [-4.96, 6.87, 6.78], [1.35, 11.48, 6.89], [3.98, 12.53, 6.5], [1.26, 14.0, 8.68], [2.66, 9.34, 8.64], [-1.12, 2.8, 8.83], [-2.87, 7.11, 8.89], [-4.1, 4.19, 10.09], [-0.04, 8.43, 10.38], [4.16, 8.4, 10.08], [0.04, 12.67, 10.07], [-5.43, 7.15, 11.52], [1.36, 11.45, 11.44], [5.36, 9.74, 11.44], [-1.24, 5.41, 11.51], [-1.36, 2.85, 13.57], [1.36, 14.0, 13.57], [-2.85, 7.07, 13.57], [2.85, 9.79, 13.57], [0.0, 8.43, 13.57], [-4.21, 4.21, 13.57], [5.47, 9.68, 15.68], [-1.26, 5.47, 15.68], [-5.47, 7.17, 15.68], [1.26, 11.38, 15.68], [0.0, 8.43, 17.04], [-4.21, 4.21, 17.04], [0.0, 12.64, 17.04], [4.21, 8.43, 17.04], [-1.26, 2.96, 18.4], [-2.96, 7.17, 18.4], [1.26, 13.9, 18.4], [2.96, 9.68, 18.4], [-5.57, 7.07, 20.51], [5.57, 9.79, 20.51], [1.36, 11.28, 20.51], [-1.36, 5.57, 20.51], [-4.21, 4.21, 20.51], [0.0, 8.43, 20.51], [1.33, 13.82, 22.57], [2.99, 9.7, 22.52], [-1.25, 3.03, 22.54], [-3.04, 7.13, 22.58], [-4.1, 4.29, 24.08], [-0.05, 8.45, 23.75], [4.18, 8.45, 23.97], [0.03, 12.64, 23.99], [-5.78, 7.42, 25.31], [1.22, 11.29, 25.35], [5.57, 9.74, 25.14], [-1.09, 5.66, 25.23], [1.33, 13.83, 27.23], [3.36, 9.99, 27.22], [4.03, 12.81, 27.31], [-0.89, 11.18, 47.25], [0.91, 14.2, 47.26], [2.54, 13.53, 46.07], [0.01, 12.69, 46.07], [-1.62, 13.36, 44.89], [1.64, 12.01, 44.9], [0.8, 14.54, 42.21], [-0.78, 10.84, 42.2], [0.85, 10.16, 41.03], [3.38, 11.0, 41.03], [1.75, 11.68, 39.85], [-1.73, 13.69, 39.86], [-0.89, 11.17, 37.23], [0.91, 14.21, 37.23], [2.54, 13.53, 36.05], [0.01, 12.69, 36.05], [-1.62, 13.36, 34.88], [1.64, 12.01, 34.88], [0.84, 14.36, 31.96], [-0.76, 10.88, 32.28], [-0.8, 15.11, 30.83], [-6.68, 7.54, 30.93], [1.81, 11.48, 29.84], [-4.95, 7.02, 29.79], [0.8, 6.12, 47.25], [2.6, 9.14, 47.26], [4.22, 8.47, 46.07], [1.69, 7.63, 46.07], [0.07, 8.3, 44.89], [3.32, 6.95, 44.9], [2.48, 9.48, 42.21], [0.91, 5.78, 42.2], [2.54, 5.1, 41.03], [5.06, 5.95, 41.03], [3.44, 6.62, 39.85], [-0.05, 8.64, 39.86], [0.8, 6.11, 37.23], [2.59, 9.15, 37.23], [4.22, 8.47, 36.05], [1.69, 7.63, 36.05], [0.07, 8.31, 34.88], [3.32, 6.95, 34.88], [2.48, 9.51, 32.38], [0.88, 5.76, 32.32], [0.86, 10.1, 31.17], [3.42, 10.95, 31.14], [3.33, 6.77, 29.99], [5.07, 10.14, 30.07], [-5.95, 9.49, 47.25], [-4.15, 12.51, 47.26], [-2.52, 11.84, 46.07], [-5.05, 11.0, 46.07], [1.75, 3.25, 44.89], [-3.42, 10.32, 44.9], [4.17, 4.43, 42.21], [-5.83, 9.15, 42.2], [-4.2, 8.47, 41.03], [-1.68, 9.32, 41.03], [-3.31, 9.99, 39.85], [1.64, 3.58, 39.86], [-5.95, 9.48, 37.23], [-4.15, 12.52, 37.23], [-2.52, 11.84, 36.05], [-5.05, 11.0, 36.05], [1.75, 3.25, 34.88], [-3.42, 10.32, 34.88], [4.24, 4.5, 32.21], [-5.95, 9.07, 32.21], [2.54, 5.16, 31.16], [5.07, 5.99, 30.95], [-3.3, 10.1, 30.06], [-1.88, 13.76, 29.58], [-4.26, 4.43, 47.25], [-2.46, 7.45, 47.26], [-0.83, 6.79, 46.07], [-3.36, 5.94, 46.07], [-4.99, 6.62, 44.89], [-1.73, 5.27, 44.9], [-2.57, 7.8, 42.21], [4.28, 12.52, 42.2], [-2.52, 3.42, 41.03], [0.01, 4.26, 41.03], [-1.62, 4.94, 39.85], [-5.1, 6.95, 39.86], [-4.26, 4.43, 37.23], [-2.46, 7.46, 37.23], [-0.83, 6.79, 36.05], [-3.36, 5.95, 36.05], [-4.99, 6.62, 34.88], [-1.73, 5.27, 34.88], [-2.61, 7.79, 32.33], [-4.14, 4.16, 32.14], [-4.21, 8.51, 31.14], [-1.69, 9.31, 31.19], [-1.55, 4.82, 29.8], [-0.08, 8.56, 30.02], [5.85, 7.8, 47.25], [-0.77, 2.4, 47.26], [0.85, 1.73, 46.07], [6.75, 9.32, 46.07], [5.12, 9.99, 44.89], [-0.05, 0.21, 44.9], [-0.89, 2.74, 42.21], [5.96, 7.46, 42.2], [-0.83, 15.21, 41.03], [-6.73, 7.63, 41.03], [0.07, 16.73, 39.85], [5.01, 10.32, 39.86], [5.85, 7.8, 37.23], [-0.78, 2.41, 37.23], [0.85, 1.73, 36.05], [6.75, 9.32, 36.05], [5.12, 9.99, 34.88], [-0.05, 0.21, 34.88], [-0.9, 2.71, 32.27], [6.12, 7.43, 32.11], [-2.49, 3.39, 31.05], [0.01, 4.23, 31.13], [0.18, 16.58, 29.61], [1.69, 3.59, 29.98]], "relaxed_positions_A": [[3.47, 6.87, 6.78], [1.35, 3.05, 6.89], [3.98, 4.1, 6.5], [1.26, 5.57, 8.68], [-5.77, 9.34, 8.64], [-1.12, 11.23, 8.83], [5.56, 7.11, 8.89], [-4.1, 12.62, 10.09], [8.39, 8.43, 10.38], [-4.27, 8.4, 10.08], [0.04, 4.24, 10.07], [2.99, 7.15, 11.52], [1.36, 3.02, 11.44], [-3.06, 9.74, 11.44], [-1.24, 13.84, 11.51], [-1.36, 11.28, 13.57], [1.36, 5.57, 13.57], [5.57, 7.07, 13.57], [-5.57, 9.79, 13.57], [0.0, 0.0, 13.57], [4.21, 4.21, 13.57], [-2.96, 9.68, 15.68], [-1.26, 13.9, 15.68], [2.96, 7.17, 15.68], [1.26, 2.96, 15.68], [0.0, 0.0, 17.04], [4.21, 4.21, 17.04], [0.0, 4.21, 17.04], [-4.21, 8.43, 17.04], [-1.26, 11.38, 18.4], [5.47, 7.17, 18.4], [1.26, 5.47, 18.4], [-5.47, 9.68, 18.4], [2.85, 7.07, 20.51], [-2.85, 9.79, 20.51], [1.36, 2.85, 20.51], [-1.36, 14.0, 20.51], [4.21, 4.21, 20.51], [0.0, 0.0, 20.51], [1.35, 5.41, 22.66], [-5.42, 9.7, 22.58], [-1.23, 11.43, 22.61], [5.39, 7.12, 22.63], [-4.08, 12.6, 24.0], [8.4, 8.43, 23.71], [-4.25, 8.42, 24.01], [0.03, 4.19, 24.03], [2.69, 7.51, 25.42], [1.26, 2.84, 25.39], [-2.9, 9.69, 25.22], [-1.1, 14.08, 25.28], [1.43, 5.39, 27.18], [-5.12, 9.86, 27.29], [4.08, 4.2, 27.52], [-4.96, 6.87, 6.78], [1.35, 11.48, 6.89], [3.98, 12.53, 6.5], [1.26, 14.0, 8.68], [2.66, 9.34, 8.64], [-1.12, 2.8, 8.83], [-2.87, 7.11, 8.89], [-4.1, 4.19, 10.09], [-0.04, 8.43, 10.38], [4.16, 8.4, 10.08], [0.04, 12.67, 10.07], [-5.43, 7.15, 11.52], [1.36, 11.45, 11.44], [5.36, 9.74, 11.44], [-1.24, 5.41, 11.51], [-1.36, 2.85, 13.57], [1.36, 14.0, 13.57], [-2.85, 7.07, 13.57], [2.85, 9.79, 13.57], [0.0, 8.43, 13.57], [-4.21, 4.21, 13.57], [5.47, 9.68, 15.68], [-1.26, 5.47, 15.68], [-5.47, 7.17, 15.68], [1.26, 11.38, 15.68], [0.0, 8.43, 17.04], [-4.21, 4.21, 17.04], [0.0, 12.64, 17.04], [4.21, 8.43, 17.04], [-1.26, 2.96, 18.4], [-2.96, 7.17, 18.4], [1.26, 13.9, 18.4], [2.96, 9.68, 18.4], [-5.57, 7.07, 20.51], [5.57, 9.79, 20.51], [1.36, 11.28, 20.51], [-1.36, 5.57, 20.51], [-4.21, 4.21, 20.51], [0.0, 8.43, 20.51], [1.32, 13.85, 22.6], [3.0, 9.71, 22.56], [-1.24, 3.03, 22.56], [-3.04, 7.12, 22.62], [-4.12, 4.21, 23.83], [-0.04, 8.41, 23.71], [4.19, 8.46, 24.0], [0.05, 12.65, 24.02], [-5.75, 7.4, 25.39], [1.36, 11.38, 25.38], [5.57, 9.78, 25.16], [-1.11, 5.63, 25.29], [1.31, 13.85, 27.28], [3.4, 10.0, 27.25], [3.95, 12.78, 27.92], [-0.93, 11.17, 47.22], [0.87, 14.19, 47.22], [2.5, 13.52, 46.04], [-0.03, 12.68, 46.04], [-1.66, 13.35, 44.86], [1.6, 12.0, 44.86], [0.76, 14.53, 42.17], [-0.81, 10.83, 42.17], [0.82, 10.15, 40.99], [3.34, 10.99, 40.99], [1.71, 11.67, 39.82], [-1.77, 13.68, 39.82], [-0.93, 11.16, 37.2], [0.87, 14.2, 37.19], [2.5, 13.52, 36.02], [-0.03, 12.68, 36.02], [-1.66, 13.35, 34.84], [1.6, 12.0, 34.85], [0.84, 14.35, 31.9], [-0.8, 10.85, 32.3], [-0.82, 15.08, 30.76], [-6.69, 7.56, 30.89], [1.75, 11.45, 29.77], [-4.96, 7.05, 29.78], [0.76, 6.11, 47.22], [2.56, 9.13, 47.22], [4.19, 8.46, 46.04], [1.66, 7.62, 46.04], [0.03, 8.3, 44.86], [3.29, 6.94, 44.86], [2.45, 9.48, 42.17], [0.87, 5.77, 42.17], [2.5, 5.09, 40.99], [5.03, 5.94, 40.99], [3.4, 6.61, 39.82], [-0.08, 8.63, 39.82], [0.76, 6.1, 37.2], [2.56, 9.14, 37.19], [4.19, 8.46, 36.02], [1.66, 7.62, 36.02], [0.03, 8.3, 34.84], [3.29, 6.94, 34.85], [2.45, 9.53, 32.34], [0.86, 5.75, 32.27], [0.81, 10.09, 31.14], [3.37, 10.95, 31.05], [3.28, 6.82, 29.99], [5.05, 10.05, 30.1], [-5.98, 9.48, 47.22], [-4.18, 12.5, 47.22], [-2.56, 11.84, 46.04], [-5.08, 10.99, 46.04], [1.71, 3.24, 44.86], [-3.45, 10.32, 44.86], [4.13, 4.42, 42.17], [-5.87, 9.14, 42.17], [-4.24, 8.46, 40.99], [-1.71, 9.31, 40.99], [-3.34, 9.98, 39.82], [1.6, 3.57, 39.82], [-5.98, 9.48, 37.2], [-4.19, 12.51, 37.19], [-2.56, 11.83, 36.02], [-5.09, 10.99, 36.02], [1.71, 3.24, 34.84], [-3.45, 10.31, 34.85], [4.22, 4.5, 32.13], [-6.0, 9.07, 32.22], [2.51, 5.17, 31.09], [5.05, 5.99, 30.85], [-3.34, 10.14, 30.09], [-1.9, 13.77, 29.48], [-4.3, 4.42, 47.22], [-2.5, 7.44, 47.22], [-0.87, 6.78, 46.04], [-3.4, 5.94, 46.04], [-5.03, 6.61, 44.86], [-1.77, 5.26, 44.86], [-2.61, 7.79, 42.17], [4.24, 12.51, 42.17], [-2.56, 3.41, 40.99], [-0.03, 4.25, 40.99], [-1.66, 4.93, 39.82], [-5.14, 6.94, 39.82], [-4.3, 4.42, 37.2], [-2.5, 7.46, 37.19], [-0.87, 6.78, 36.02], [-3.4, 5.94, 36.02], [-5.03, 6.61, 34.84], [-1.77, 5.26, 34.85], [-2.67, 7.8, 32.34], [-4.18, 4.16, 32.06], [-4.26, 8.54, 31.14], [-1.73, 9.31, 31.19], [-1.58, 4.81, 29.73], [-0.14, 8.54, 30.02], [5.81, 7.8, 47.22], [-0.81, 2.39, 47.22], [0.82, 1.72, 46.04], [6.71, 9.31, 46.04], [5.09, 9.98, 44.86], [-0.08, 0.2, 44.86], [-0.93, 2.73, 42.17], [5.93, 7.46, 42.17], [-0.87, 15.2, 40.99], [-6.77, 7.62, 40.99], [0.03, 16.72, 39.82], [4.97, 10.31, 39.82], [5.82, 7.79, 37.2], [-0.81, 2.4, 37.19], [0.82, 1.72, 36.02], [6.71, 9.31, 36.02], [5.08, 9.98, 34.84], [-0.08, 0.2, 34.85], [-0.97, 2.71, 32.22], [6.1, 7.38, 32.06], [-2.54, 3.38, 30.94], [-0.03, 4.22, 31.07], [0.17, 16.6, 29.59], [1.67, 3.6, 29.92]], "largest_force_eV_per_A": 0.056}, "notes_on_the_results": {"warnings": ["Ba₃TiS₅'s bare levels, and so the dipole, are those of its partly filled plane, and may be far from a real surface's. So may the line-up, where the crystals hardly bond."]}, "run_times": ["structure search with the learned potential PET-MAD and D3 (228 atoms): 393 s on 16 vCPUs (Intel Xeon).", "r²SCAN+rVV10 potentials and edges of a bulk crystal in our DFT code, 2 runs (6 to 18 atoms): 4 to 9 s each on 16 vCPUs (AMD EPYC).", "HSE06 band edges of a bulk crystal in our DFT code, 2 runs (6 to 18 atoms): 7 to 25 s each on 16 vCPUs (AMD EPYC, Intel Xeon).", "r²SCAN+rVV10 relaxation of a slab in our DFT code, 3 runs (108 to 228 atoms): 52 to 978 s each on 16 vCPUs (Intel Xeon).", "r²SCAN+rVV10 single point of a slab in our DFT code, 3 runs (108 to 228 atoms): 45 to 280 s each on 16 vCPUs (Intel Xeon)."]}